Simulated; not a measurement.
{"material": "C2/m Pt₃Si(110) on P6₃/mmc MoTe₂(0001)", "family": "metals on semiconductors and insulators", "design": {"substrate": "MoTe2", "film": "Pt3Si", "fit": 1}, "method": "One abrupt interface between two stoichiometric slabs in vacuum, at 0 K, with the film strained to the substrate. Indices are on the axes of each space group's standard setting. Each crystal was relaxed beforehand in r²SCAN+rVV10 in VASP. The learned potential PET-MAD ranked its faces and endings, and with D3 chose the arrangement, and but for magnetic metals and some other magnets set the film's thinning and inner displacements and each slab's far face, which DFT holds as they are. r²SCAN+rVV10 in our DFT code (PAW, 480 eV, dipole correction) relaxed up to 6 Å on each side of the interface, and the same atoms of each slab alone, for up to three pairs of endings. The values are those of the pair with the highest work of separation less the cost of its two cuts, which is the potential's less what the bare slabs gain in DFT. Band edges are those of the unstrained bulk crystals in HSE06, plus any spin–orbit shift from r²SCAN in VASP, lined up by the atoms' potentials in each slab's middle, and followed to the interface along any field there.", "check_against_measurements": {"summary": "The barriers were compared with published measurements on 249 pairs, whatever face was measured and with a pair's two barriers related by its measured gap, and were 0.45 eV off for electrons and 0.53 for holes (root mean square), with the largest misses on wide gaps. Their differences between two substrates under one metal beat predicting none, though for electrons only narrowly without the gaps of over 5 eV, but those between two metals on one substrate didn't: they were 0.44 eV off against 0.38, though 70% of those measured at 0.2 eV or more had the right sign. The works were compared with those of 62 pairs, mostly from liquid drops on ceramics or glass and then raised by 28% (the median by which the solid metals' calculated surface energies exceed their liquids' measured surface tensions), and were 0.76 J/m² too high on average, most of all on nitrides, SiC and diamond, and their differences were worse than predicting none (1.04 against 0.54 J/m²). The dipole is unchecked. Where two metals' barriers were calculated to differ by 0.65 eV or more, the measured difference was typically a third of that, so a ranking of metals is the calculation's, and may not hold in real contacts. The 25 electron barriers that were calculated at 0.6 eV or less, with 1.5 eV or more for holes, were 0.5 eV too low on average. About a fifth of the library was added after this comparison: most of its magnets, ordered alloys and semimetals, every crystal of over 24 atoms, and those with Pr, Nd or a noble gas. Eleven electron barriers with those metals, seven of them Cr's, were then 0.77 eV off, or 0.43 without Cr on BN, which was 2.2 eV too low. Three more were stopped unfinished.", "properties": {"electron barrier": {"bar": "missed, with an error in a change of substrate of 0.63 eV, against a bar of 0.40 and 1.31 for predicting no change", "least_change_taken_as_resolved": "0.65 eV"}, "hole barrier": {"bar": "missed, with an error in a change of substrate of 0.80 eV, against a bar of 0.40 and 1.71 for predicting no change", "least_change_taken_as_resolved": "0.8 eV"}}, "failed": {"a barrier's change between two metals on one substrate": "an error of 0.44 eV, against a bar of 0.40 and 0.38 for predicting no change", "work of separation": "an error in a change of 1.04 J/m², against a bar of 0.45 and 0.54 for predicting no change"}}, "known_limit": "Against measurements of liquid metals on crystals with a gap, this method's works of separation did worse than predicting no change. They are those of ideal, clean faces, and can be many times the measured ones, above all on diamond, SiC and nitrides.", "warnings": ["Nothing tests how far the two crystals would react in time, or whether this interface could be grown. Other faces, endings or oxygen contents can give very different values."], "substrate": {"formula": "MoTe2", "space_group": "P6_3/mmc", "lattice_lengths_A": [3.546, 3.546, 14.239], "face": "(0001)", "cells_in_the_ending": 1, "outer_planes_before_relaxing": "Te, Mo at 1.8 Å", "on_the_relaxed_bare_face": "each element's outermost atom lies at a depth of 0.0 Å for Te and 1.8 Å for Mo", "hse06_gap_eV": 1.21, "r2scan_rvv10_gap_without_spin_orbit_coupling_eV": 0.9, "spin_orbit_coupling_included": true, "bare_ionisation_energy_eV": 5.14, "bare_electron_affinity_eV": 3.93}, "film": {"formula": "Pt3Si", "space_group": "C2/m", "lattice_lengths_A": [7.682, 7.844, 5.382], "face": "(110)", "cells_in_the_ending": 1, "outer_planes_before_relaxing": "Pt, Pt₂Si at 0.4 Å, Pt₂Si at 2.4 Å, Pt at 2.9 Å", "on_the_relaxed_bare_face": "each element's outermost atom lies at a depth of 0.0 Å for Pt and 0.2 Å for Si", "note": "The lattice lengths are the unstrained crystal's, and the bare levels the strained film's.", "bare_work_function_eV": 5.55}, "fit": "3 cells of Pt₃Si(110) on 7 of MoTe₂(0001), with [1-14] along [5-4-10], in 76.2 Å² and 156 atoms; the film is strained by +0.8% and −2.9% in the plane and +1.5% along its normal", "values": {"electron_barrier_eV": 0.47, "hole_barrier_eV": 0.74, "work_of_separation_J_per_m2": 1.05, "shortest_distance_across_A": 2.69, "interface_dipole_eV": 1.15}, "standard_errors": {}, "definitions": {"electron_barrier_eV": "The substrate's conduction edge less the Fermi level.", "hole_barrier_eV": "The Fermi level less the substrate's valence edge.", "work_of_separation_J_per_m2": "The energy to part the interface into two relaxed slabs, with the film still strained.", "shortest_distance_across_A": "The shortest distance between an atom of the substrate and one of the film.", "interface_dipole_eV": "How far joining raises the film's levels against the substrate's, from where a common vacuum level puts them."}, "search": ["the learned potential PET-MAD, with D3's dispersion, relaxed 64 placings of 2 pairs of endings, and has a work of separation of 1.14 J/m² for this one", "MoTe₂ ends, before relaxing and in one cell of its face, in Te, Mo at 1.8 Å", "Pt₃Si ends, before relaxing and in one cell of its face, in Pt, Pt₂Si at 0.4 Å, Pt₂Si at 2.4 Å, Pt at 2.9 Å"], "other_endings": ["in the same DFT with Pt₃Si ending in Pt₂Si, Pt at 0.5 Å, Pt at 2.1 Å, Pt₂Si at 2.6 Å, which ranks 0.06 J/m² behind: electron barrier 0.42 eV, hole barrier 0.78 eV, dipole +1.17 eV and work of separation 1.03 J/m², with a bare work function of 5.52 eV for Pt₃Si and Pt–Te nearest across (its joined cell's furthest atom, of Si, moved 0.65 Å)"], "bonding": "shortest distance across 2.69 Å (Pt–Te, the film's atom first); contacts within 1.17 times their covalent radii and 0.7 Å of both atoms' shortest: Pt–Te 7.9 per nm² at 2.69–2.87 Å", "structure": {"cell_A": [[-1.773, 9.212, 0.0], [-7.092, -6.142, 0.0], [0.0, 0.0, 53.76]], "symbols": "Te Mo Te Te Mo Te Te Mo Te Te Mo Te Te Mo Te Te Mo Te Te Mo Te Te Mo Te Te Mo Te Te Mo Te Te Mo Te Te Mo Te Te Mo Te Te Mo Te Te Mo Te Te Mo Te Te Mo Te Te Mo Te Te Mo Te Te Mo Te Te Mo Te Te Mo Te Te Mo Te Te Mo Te Te Mo Te Te Mo Te Te Mo Te Te Mo Te Pt Pt Pt Si Si Pt Pt Pt Pt Pt Pt Si Si Pt Pt Pt Pt Pt Pt Si Si Pt Pt Pt Pt Pt Pt Si Si Pt Pt Pt Pt Pt Pt Si Si Pt Pt Pt Pt Pt Pt Si Si Pt Pt Pt Pt Pt Pt Si Si Pt Pt Pt Pt Pt Pt Si Si Pt Pt Pt Pt Pt Pt Si Si Pt Pt Pt", "substrate_atoms": 84, "positions_from_the_learned_potential_A": [[-3.55, -2.05, 7.26], [-5.33, -1.02, 9.05], [-3.55, -2.05, 10.84], [-5.32, -1.02, 14.32], [-3.55, -2.05, 16.12], [-5.32, -1.02, 17.91], [-3.55, -2.05, 21.44], [-5.32, -1.02, 23.24], [-3.55, -2.05, 25.03], [-5.33, -1.0, 28.53], [-3.57, -2.05, 30.32], [-5.3, -1.04, 32.12], [-5.32, 1.02, 7.26], [-7.1, 2.05, 9.05], [-5.32, 1.02, 10.84], [-7.09, 2.05, 14.32], [-5.32, 1.02, 16.12], [-7.09, 2.05, 17.91], [-5.32, 1.02, 21.44], [-7.09, 2.05, 23.24], [-5.32, 1.02, 25.03], [-7.1, 2.02, 28.51], [-5.33, 1.02, 30.36], [-7.16, 2.1, 32.09], [-1.78, 1.02, 7.26], [-3.55, 2.05, 9.05], [-1.78, 1.02, 10.84], [-3.55, 2.05, 14.32], [-1.77, 1.02, 16.12], [-3.55, 2.05, 17.91], [-1.77, 1.02, 21.44], [-3.55, 2.05, 23.24], [-1.77, 1.02, 25.03], [-3.58, 2.06, 28.57], [-1.81, 1.01, 30.31], [-3.55, 2.0, 32.19], [-3.55, 4.09, 7.26], [-5.33, 5.12, 9.05], [-3.55, 4.09, 10.84], [-5.32, 5.12, 14.32], [-3.55, 4.09, 16.12], [-5.32, 5.12, 17.91], [-3.55, 4.09, 21.44], [-5.32, 5.12, 23.24], [-3.55, 4.09, 25.03], [-5.3, 5.1, 28.53], [-3.55, 4.08, 30.38], [-5.42, 5.1, 32.07], [-7.1, 4.09, 7.26], [-7.1, -4.09, 9.05], [-7.1, 4.09, 10.84], [-7.09, -4.09, 14.32], [-7.09, 4.09, 16.12], [-7.09, -4.09, 17.91], [-7.09, 4.09, 21.44], [-7.09, -4.09, 23.24], [-7.09, 4.09, 25.03], [-7.14, -4.07, 28.5], [-7.14, 4.09, 30.27], [-7.12, -4.08, 32.04], [-7.1, -2.05, 7.26], [-1.78, 5.12, 9.05], [-7.1, -2.05, 10.84], [-1.77, 5.12, 14.32], [-7.09, -2.05, 16.12], [-1.77, 5.12, 17.91], [-7.09, -2.05, 21.44], [-1.77, 5.12, 23.24], [-7.09, -2.05, 25.03], [-1.81, 5.1, 28.54], [-7.1, -2.02, 30.32], [-1.74, 5.15, 32.13], [-1.78, 7.17, 7.26], [-1.78, -1.02, 9.05], [-1.78, 7.16, 10.84], [-1.77, -1.02, 14.32], [-1.77, 7.17, 16.12], [-1.77, -1.02, 17.91], [-1.77, 7.17, 21.44], [-1.77, -1.02, 23.24], [-1.77, 7.17, 25.03], [-1.8, -1.03, 28.51], [-1.79, 7.17, 30.31], [-1.78, -1.06, 32.09], [-6.04, -1.21, 46.5], [-6.32, -3.93, 46.3], [-3.75, -2.83, 46.24], [-3.0, -0.6, 46.3], [-5.31, -2.99, 44.34], [-4.48, -0.81, 44.21], [-1.94, 0.34, 44.13], [-7.59, -3.44, 43.73], [-5.42, -4.07, 42.08], [-4.0, -1.7, 41.66], [-6.73, -1.61, 41.61], [-0.64, 1.61, 41.59], [-2.96, -0.84, 39.63], [-5.74, 5.45, 39.61], [-6.7, -3.66, 39.56], [-5.24, -1.31, 39.13], [-3.07, -1.92, 37.4], [-6.98, -0.6, 37.1], [-6.15, -4.58, 36.95], [-5.36, -2.37, 36.88], [-0.59, 1.29, 35.01], [-6.92, -2.62, 35.01], [-4.42, -1.39, 34.83], [-6.29, 5.03, 34.58], [-0.72, -0.19, 46.5], [-2.78, 6.3, 46.3], [-7.29, 1.27, 46.24], [-6.54, 3.49, 46.3], [-1.76, 7.25, 44.34], [-8.03, 3.28, 44.21], [-5.49, 4.44, 44.13], [-4.05, 6.79, 43.73], [-1.87, 6.17, 42.08], [-7.54, 2.39, 41.66], [-1.41, -0.58, 41.61], [-4.19, 5.7, 41.59], [-6.51, 3.25, 39.63], [-7.51, 0.33, 39.61], [-3.15, 6.57, 39.56], [-8.81, 2.8, 39.11], [-6.65, 2.16, 37.45], [-1.67, 0.44, 37.05], [-2.59, 5.72, 37.06], [-1.83, 7.91, 36.81], [-4.08, 5.51, 35.16], [-3.39, 7.73, 34.8], [-7.86, 2.6, 34.78], [-8.2, -0.19, 34.63], [-4.26, 3.91, 46.5], [-4.55, 1.18, 46.3], [-1.98, 2.29, 46.24], [-1.22, 4.51, 46.3], [-3.54, 2.13, 44.34], [-2.71, 4.31, 44.21], [-7.26, -0.68, 44.13], [-5.82, 1.67, 43.73], [-3.65, 1.05, 42.08], [-2.22, 3.41, 41.66], [-4.95, 3.51, 41.61], [-5.96, 0.59, 41.59], [-1.19, 4.28, 39.63], [-2.19, 1.35, 39.61], [-4.92, 1.45, 39.56], [-3.49, 3.81, 39.15], [-1.31, 3.18, 37.48], [-5.2, 4.54, 37.1], [-4.4, 0.55, 37.02], [-3.6, 2.74, 36.93], [-5.98, 0.39, 35.12], [-5.14, 2.57, 34.99], [-2.59, 3.68, 34.95], [-2.88, 0.99, 34.62]], "relaxed_positions_A": [[-3.55, -2.05, 7.26], [-5.33, -1.02, 9.05], [-3.55, -2.05, 10.84], [-5.32, -1.02, 14.32], [-3.55, -2.05, 16.12], [-5.32, -1.02, 17.91], [-3.55, -2.05, 21.44], [-5.32, -1.02, 23.24], [-3.55, -2.05, 25.03], [-5.32, -1.03, 28.52], [-3.56, -2.09, 30.29], [-5.28, -1.07, 32.1], [-5.32, 1.02, 7.26], [-7.1, 2.05, 9.05], [-5.32, 1.02, 10.84], [-7.09, 2.05, 14.32], [-5.32, 1.02, 16.12], [-7.09, 2.05, 17.91], [-5.32, 1.02, 21.44], [-7.09, 2.05, 23.24], [-5.32, 1.02, 25.03], [-7.1, 2.0, 28.51], [-5.32, 1.0, 30.34], [-7.14, 2.08, 32.09], [-1.78, 1.02, 7.26], [-3.55, 2.05, 9.05], [-1.78, 1.02, 10.84], [-3.55, 2.05, 14.32], [-1.77, 1.02, 16.12], [-3.55, 2.05, 17.91], [-1.77, 1.02, 21.44], [-3.55, 2.05, 23.24], [-1.77, 1.02, 25.03], [-3.57, 2.03, 28.54], [-1.79, 0.97, 30.28], [-3.52, 1.96, 32.14], [-3.55, 4.09, 7.26], [-5.33, 5.12, 9.05], [-3.55, 4.09, 10.84], [-5.32, 5.12, 14.32], [-3.55, 4.09, 16.12], [-5.32, 5.12, 17.91], [-3.55, 4.09, 21.44], [-5.32, 5.12, 23.24], [-3.55, 4.09, 25.03], [-5.3, 5.07, 28.52], [-3.56, 4.05, 30.37], [-5.43, 5.08, 32.08], [-7.1, 4.09, 7.26], [-7.1, -4.09, 9.05], [-7.1, 4.09, 10.84], [-7.09, -4.09, 14.32], [-7.09, 4.09, 16.12], [-7.09, -4.09, 17.91], [-7.09, 4.09, 21.44], [-7.09, -4.09, 23.24], [-7.09, 4.09, 25.03], [-7.13, -4.09, 28.48], [-7.13, 4.07, 30.25], [-7.12, -4.13, 32.02], [-7.1, -2.05, 7.26], [-1.78, 5.12, 9.05], [-7.1, -2.05, 10.84], [-1.77, 5.12, 14.32], [-7.09, -2.05, 16.12], [-1.77, 5.12, 17.91], [-7.09, -2.05, 21.44], [-1.77, 5.12, 23.24], [-7.09, -2.05, 25.03], [-1.8, 5.08, 28.55], [-7.09, -2.05, 30.32], [-1.73, 5.13, 32.16], [-1.78, 7.17, 7.26], [-1.78, -1.02, 9.05], [-1.78, 7.16, 10.84], [-1.77, -1.02, 14.32], [-1.77, 7.17, 16.12], [-1.77, -1.02, 17.91], [-1.77, 7.17, 21.44], [-1.77, -1.02, 23.24], [-1.77, 7.17, 25.03], [-1.78, -1.07, 28.49], [-1.78, 7.14, 30.31], [-1.78, -1.09, 32.08], [-6.02, -1.23, 46.52], [-6.3, -3.96, 46.32], [-3.73, -2.85, 46.26], [-2.98, -0.62, 46.32], [-5.29, -3.01, 44.36], [-4.47, -0.83, 44.23], [-1.92, 0.32, 44.15], [-7.58, -3.46, 43.76], [-5.4, -4.09, 42.1], [-3.98, -1.73, 41.68], [-6.71, -1.63, 41.63], [-0.62, 1.59, 41.61], [-2.94, -0.86, 39.65], [-5.72, 5.43, 39.63], [-6.68, -3.68, 39.58], [-5.22, -1.33, 39.14], [-3.05, -1.91, 37.38], [-6.97, -0.61, 37.13], [-6.15, -4.57, 36.96], [-5.34, -2.37, 36.89], [-0.61, 1.35, 35.02], [-6.96, -2.57, 35.04], [-4.47, -1.3, 34.82], [-6.29, 5.1, 34.62], [-0.7, -0.21, 46.52], [-2.76, 6.28, 46.32], [-7.28, 1.25, 46.26], [-6.52, 3.47, 46.32], [-1.75, 7.23, 44.36], [-8.01, 3.26, 44.23], [-5.47, 4.42, 44.15], [-4.03, 6.77, 43.76], [-1.86, 6.15, 42.1], [-7.52, 2.37, 41.68], [-1.39, -0.61, 41.63], [-4.17, 5.68, 41.61], [-6.49, 3.23, 39.65], [-7.49, 0.31, 39.63], [-3.13, 6.55, 39.58], [-8.81, 2.78, 39.12], [-6.65, 2.15, 37.47], [-1.67, 0.46, 37.04], [-2.58, 5.69, 37.11], [-1.84, 7.89, 36.81], [-4.09, 5.59, 35.21], [-3.42, 7.81, 34.77], [-7.89, 2.65, 34.8], [-8.25, -0.11, 34.67], [-4.25, 3.89, 46.52], [-4.53, 1.16, 46.32], [-1.96, 2.27, 46.26], [-1.2, 4.49, 46.32], [-3.52, 2.11, 44.36], [-2.69, 4.29, 44.23], [-7.24, -0.7, 44.15], [-5.8, 1.65, 43.76], [-3.63, 1.03, 42.1], [-2.2, 3.39, 41.68], [-4.93, 3.49, 41.63], [-5.94, 0.57, 41.61], [-1.17, 4.26, 39.65], [-2.18, 1.33, 39.63], [-4.9, 1.43, 39.58], [-3.48, 3.79, 39.19], [-1.29, 3.17, 37.5], [-5.21, 4.53, 37.14], [-4.39, 0.56, 37.03], [-3.59, 2.76, 36.97], [-6.02, 0.44, 35.16], [-5.17, 2.62, 35.05], [-2.61, 3.74, 34.98], [-2.92, 1.05, 34.62]], "largest_force_eV_per_A": 0.02}, "run_times": ["structure search with the learned potential PET-MAD and D3 (156 atoms): 201 s on 16 vCPUs (Intel Xeon).", "r²SCAN+rVV10 potentials and edges of a bulk crystal in our DFT code (6 atoms): 4 s on 16 vCPUs (AMD EPYC).", "HSE06 band edges of a bulk crystal in our DFT code (6 atoms): 31 s on 16 vCPUs (Intel Xeon).", "r²SCAN+rVV10 relaxation of a slab in our DFT code, 5 runs (72 to 156 atoms): 58 to 447 s each on 16 vCPUs (AMD EPYC).", "r²SCAN+rVV10 single point of a slab in our DFT code, 2 runs (156 atoms): 216 to 312 s each on 60 vCPUs (AMD EPYC, Intel Xeon).", "r²SCAN+rVV10 single point of a slab in our DFT code, 3 runs (72 to 84 atoms): 48 to 121 s each on 16 vCPUs (AMD EPYC)."]}